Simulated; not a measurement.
{"series": "Adsorption of compounds of Ta on bare MgO(100)", "what_changes": "the ligands", "about": "These values are gathered from the members' own records, and the series may have further members that aren't given here. A pair of members is compared in the methods that have both. The methods disagree on it if two put it in opposite orders, each by more than any stated margin, and it's otherwise too close to tell if one is within that margin. Signs are counted likewise. A percentage is null where the mean size is within the margin. Agreement between methods doesn't show that they're right.", "quantities": [{"quantity": "adsorption energy, in eV", "methods_and_checks": ["Plane-wave PAW DFT, with one adsorbate in a periodic slab's cell. A learned potential proposed the poses, r²SCAN+rVV10 relaxed the best, and the other functionals took its lowest structure, which they relaxed again on metals and left as it was elsewhere, so another form may be lower in them. Each value is for the lowest structure found in which the adsorbate stays whole, counted from the clean slab and the free adsorbate, and is negative for binding. A member that reacted in every start, or in effect in its lowest structure, is missing. Reactions weren't searched for and no barrier was calculated, so a member with no remark on a lower product may be only metastable too. Members can also differ in their cell, as each one's coverage shows, and unlike surfaces in their slab's thickness and in how fully they're ended."], "members": [{"member": "TaCl5", "note": "0.7 per nm²; Ta bonded to the surface's O at 1.94 Å, with 1 Mg–O bond of the slab opened; its class is unchecked against measurements", "r²SCAN+rVV10": -2.82, "rev-vdW-DF2": -2.39, "RPBE-D3": -2.59, "HSE06-D3": -3.33, "ωB97M-V": -2.93}, {"member": "Ta(NMe2)5", "note": "0.7 per nm²; H partly bonded to the surface's Mg at 2.40 Å; its class is unchecked against measurements", "r²SCAN+rVV10": -0.94, "rev-vdW-DF2": -0.71, "RPBE-D3": -1.21, "HSE06-D3": -1.38, "ωB97M-V": -1.01}, {"member": "Ta(NtBu)(NEt2)3", "note": "0.6 per nm²; no bond to the surface; its class is unchecked against measurements", "r²SCAN+rVV10": -1.15, "rev-vdW-DF2": -0.88, "RPBE-D3": -1.59, "HSE06-D3": -1.72, "ωB97M-V": -1.26}], "agreement": {"margin": 0.05, "all methods": {"on_each_member's_sign": {"agree": 3, "disagree": 0}, "on_each_pair's_order": {"agree": 3, "disagree": 0}}, "rev-vdW-DF2 against r²SCAN+rVV10": {"on_each_member's_sign": {"agree": 3, "disagree": 0}, "on_each_pair's_order": {"agree": 3, "disagree": 0}, "mean_difference": 0.31, "mean_absolute_difference_as_percent_of_the_mean_size": 18.9, "mean_absolute_difference_in_changes_between_members_as_percent_of_their_mean_size": 10.6}, "RPBE-D3 against r²SCAN+rVV10": {"on_each_member's_sign": {"agree": 3, "disagree": 0}, "on_each_pair's_order": {"agree": 3, "disagree": 0}, "mean_difference": -0.16, "mean_absolute_difference_as_percent_of_the_mean_size": 19.1, "mean_absolute_difference_in_changes_between_members_as_percent_of_their_mean_size": 35.6}, "HSE06-D3 against r²SCAN+rVV10": {"on_each_member's_sign": {"agree": 3, "disagree": 0}, "on_each_pair's_order": {"agree": 3, "disagree": 0}, "mean_difference": -0.507, "mean_absolute_difference_as_percent_of_the_mean_size": 31.0, "mean_absolute_difference_in_changes_between_members_as_percent_of_their_mean_size": 6.9}, "ωB97M-V against r²SCAN+rVV10": {"on_each_member's_sign": {"agree": 3, "disagree": 0}, "on_each_pair's_order": {"agree": 3, "disagree": 0}, "mean_difference": -0.0967, "mean_absolute_difference_as_percent_of_the_mean_size": 5.9, "mean_absolute_difference_in_changes_between_members_as_percent_of_their_mean_size": 2.1}}}]}